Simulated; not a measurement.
{"reaction": "Pt(CH3)3Cp + SiH4 → Pt(SiH3)(CH3)2Cp + CH4", "what": "Silylation in the gas: the SiH3 of SiH4 takes the place of CH3 on Pt, and that leaves with its H.", "abbreviations": {"Cp": "cyclopentadienyl, C5H5"}, "about": "One reaction of two uncharged molecules in the gas. The first is a precursor for atomic layer or chemical vapour deposition, a fragment of one or the product of its earlier exchanges, and the other a co-reactant, etchant, by-product or radical that it may meet. Such reactions run where doses overlap, and are only analogues of those on a surface. The reaction was listed by rule, so the same pair may react faster in another way, and its molecules may never have been made. Each is taken as a monomer, though some, such as BH3 and many of Al's, dimerise. Formulas show which atoms are joined, and no multiple bonds.", "method": {"program": "PySCF 2.15.1, in Gaussian basis sets with density fitting. Elements beyond Kr have scalar-relativistic core potentials, and lighter ones no relativity.", "search": "The learned potential OrbMol-v2 searched each molecule's shapes, conformers and spins. It sought the path from random guesses with the bonds half made, and by drawing the free molecules together, and followed each saddle down on both sides. Isomers of one complex are taken to interconvert freely.", "structures": "The lowest few forms of each molecule and the lowest path's saddles were relaxed in ωB97X-D3(BJ), in def2-TZVP with def2-SVP on C and H. So were that path's intermediates, and the reactants' complex and the deepest one where the potential binds them by over 34 kJ/mol, in one whole spin. That functional also gave the harmonic vibrations (by finite differences), the dipoles, the Mayer bond orders and the Hirshfeld charges, whose free atoms are spherical, spin-restricted Hartree–Fock ones.", "energies": "Single points on those structures in def2-TZVPD, with no counterpoise correction. ωB97M-V is the main method, and each molecule has the spin that is lowest in it. Open shells are unrestricted, and so is a singlet saddle, pair's complex or molecule with a partly filled d shell, where ωB97X-D3(BJ) finds that lower. Those states were tested for stability only in that functional, from which the others start. The d⁰ molecules of Cr, Ru and Os were tested too, unless a doubt says otherwise, but are taken as open shells only where all four functionals prefer that by 8 kJ/mol or more, since exact exchange favours it. Other singlet molecules are restricted and untested. r²SCAN has no exact exchange, and usually puts barriers too low. Spin–orbit coupling is left out, but for the levels of free O, OH and halogen atoms, which are from separate first-order PBE0 runs in our DFT code.", "thermal_terms": "Ideal gases at 1 bar, of rigid rotors with unscaled harmonic vibrations, each in one conformer. The entropy of modes under about 100 cm⁻¹ is damped by Grimme's formula. All the methods share these terms.", "rates": "Transition-state theory from the free reactants over each saddle, with Eckart's tunnelling. That is in series with their meeting, as hard spheres 5 Å across, and with the products' parting, by detailed balance with such a meeting (or for a single product, with its falling apart at kT/h). They're forward rates, in the limit of high pressure, with any complex in a steady state. An error of 10 kJ/mol changes one eightfold at 300 °C. The shared entropies' error can be tenfold too, and isn't in the spread."}, "known_errors": ["Against measurements on small molecules, ωB97M-V missed three of our five marks. Its reaction enthalpies are off by 7 kJ/mol on average (8%) in 27 cases with no transition metal, which passed, and by 20 (24%) in 14 with one, which missed. Its 16 rates of abstraction are off threefold on average, which passed. Its 12 other rates are off twentyfold, and their changes between like cases by 106%, which missed. The worst are its only two of transition metals: Ti(NMe2)4 with NH3 is ten million times too slow, for no known reason, and Fe(CO)4 with H2, which changes spin, 20,000 times too fast. Its 20 activation energies are off by 7 kJ/mol (42%), which missed. In that order CCSD(T), which lacks that Ti case, is off by 6%, 16%, elevenfold, eightfold and 21%. Four more cases have no calculated rate. Nearly all the rates are of silanes and germanes, and none is of Mo, W, Ru, Rh or Ir, nor of an exchange between centres, a silylation, an addition to an oxo or a transfer of O.", "In 47 random cases with a rate, most of them small, a separate search from other random starts gave one over ten times higher in 1 (2%), by 300,000 times, and over ten times lower in 2.", "DFT refines only the potential's lowest saddle for a stage, unless that fails. "], "molecules": {"Pt(CH3)3Cp": {"spin": "singlet", "reacting_bonds": ["Pt–C 2.05 Å, order 0.94"], "charges_e": ["Pt +0.49"], "dipole_D": 1.34, "symmetry_number": 1}, "SiH4": {"spin": "singlet", "reacting_bonds": ["H–Si 1.48 Å, order 0.96"], "dipole_D": 0.0, "symmetry_number": 12}, "Pt(SiH3)(CH3)2Cp": {"spin": "singlet", "reacting_bonds": ["Pt–Si 2.28 Å, order 0.97"], "charges_e": ["Pt +0.40"], "dipole_D": 2.18, "symmetry_number": 1}, "CH4": {"spin": "singlet", "reacting_bonds": ["H–C 1.10 Å, order 1.00"], "dipole_D": 0.0, "symmetry_number": 12}}, "reaction_enthalpy_at_298_K_kJ_mol": {"ωB97M-V": -125.4, "PBE0-D3(BJ)": -127.5, "r²SCAN-D4": -122.6, "range": "4.9 kJ/mol, 4% of their mean size", "signs": "agree"}, "of_which_zero_point_kJ_mol": 5.6, "reaction_entropy_at_298_K_J_mol_K": -9.4, "ωB97M-V_reaction_free_energy_at_1_bar_kJ_mol": {"100 °C": -121.7, "200 °C": -120.4, "300 °C": -119.1, "400 °C": -117.7}, "paths": [{"whole_spin": "singlet", "tries": 200, "path": "The lowest found. A lower one may exist.", "stages": [{"imaginary_mode_cm-1": "45i", "enthalpy_over_the_free_reactants_at_298_K_kJ_mol": {"ωB97M-V": 146.4, "PW6B95-D3(BJ)": 137.6, "PBE0-D3(BJ)": 122.0, "r²SCAN-D4": 111.9, "range": "34.5 kJ/mol, 27% of their mean size", "signs": "agree"}, "of_which_zero_point_kJ_mol": 9.2, "entropy_at_298_K_J_mol_K": -171.6, "parting": ["Pt–C 2.13 Å, order 0.84", "H–Si 1.74 Å, order 0.38"], "forming": ["Pt–Si 2.42 Å, order 0.64", "H–C 2.35 Å, order 0.05"], "other_bonds_between_the_two": ["Pt–H 1.62 Å, order 0.47", "C–Si 2.72 Å, order 0.17"], "charge_on_the_first_reactants_atoms_e": 0.0, "structure_Å": "Pt 0.00 0.00 0.00; C 1.99 0.00 -0.87; H 1.84 0.01 -1.96; H 2.64 0.86 -0.64; H 2.55 -0.91 -0.62; C -2.01 0.10 0.68; H -2.24 -0.72 1.37; H -2.72 0.04 -0.16; H -2.22 1.05 1.21; C -0.39 1.47 -1.38; H -1.33 1.98 -1.11; H -0.49 0.95 -2.34; H 0.44 2.19 -1.42; C -0.74 -2.96 0.85; H -0.69 -3.39 1.85; C -1.92 -2.93 0.02; H -2.91 -3.29 0.31; C -1.60 -2.27 -1.14; H -2.29 -2.04 -1.95; C -0.21 -1.83 -1.09; H 0.40 -1.80 -2.00; C 0.31 -2.36 0.18; H 1.36 -2.41 0.47; Si 1.50 0.99 1.62; H 0.87 1.27 2.94; H -0.04 1.36 0.89; H 2.22 2.21 1.19; H 2.43 -0.14 1.84"}, {"no_saddle_in_DFT": "The potential has one between an intermediate that of the reacting bonds has only the old Pt–C and the new Pt–Si and the products' complex. DFT converged one from it, but its descents didn't reach those minima.", "electronic_energy_of_the_potentials_saddle_over_the_free_reactants_kJ_mol": {"ωB97M-V": 122.7, "PW6B95-D3(BJ)": 114.8, "PBE0-D3(BJ)": 102.1, "r²SCAN-D4": 95.2, "range": "27.5 kJ/mol, 25% of their mean size", "signs": "agree"}}]}], "rates": {"°C": [100, 200, 300, 400], "log10_rate_constant_cm3_per_molecule_and_s": {"ωB97M-V": [-35.8, -31.2, -28.2, -26.0], "PBE0-D3(BJ)": [-32.4, -28.5, -25.9, -24.1], "r²SCAN-D4": [-31.0, -27.4, -25.0, -23.3], "range": [4.8, 3.8, 3.2, 2.7]}, "ωB97M-V_log10_chance_per_collision": [-26.4, -21.9, -18.9, -16.7], "ωB97M-V_limited_at_300_°C_by": "a saddle", "ωB97M-V_tunnelling_factor_at_the_highest_saddle": [1.0, 1.0, 1.0, 1.0]}, "doubts": ["Some of these results are doubtful; see the notes after them."], "notes_on_the_results": {"doubts": ["Pt(SiH3)(CH3)2Cp didn't converge in PW6B95-D3(BJ).", "On the potential the singlet saddle's descent towards the reactants stops in a strained form, about 154 kJ/mol over them. The way between the two wasn't sought, so the barrier may be higher.", "DFT didn't confirm the potential's lowest saddle for a stage of the singlet path, so the one given is from its next, which was up to 39 kJ/mol higher.", "A stage of the singlet path has no saddle in DFT, and its rate takes that stage to be no bottleneck."]}, "run_times": ["search over shapes, conformers and spins, with the learned potential OrbMol-v2, 4 runs (5 to 23 atoms): 9 to 221 s each on 4 vCPUs (AMD EPYC, Intel Xeon).", "ωB97X-D3(BJ) relaxations and vibrations, and single points in four functionals, in PySCF, 2 runs (23 atoms): 1,538 to 4,306 s each on 8 vCPUs (AMD EPYC).", "ωB97X-D3(BJ) relaxations and vibrations, and single points in four functionals, in PySCF, 2 runs (5 atoms): 15 to 24 s each on 4 vCPUs (AMD EPYC).", "search for a reaction's path, with the learned potential OrbMol-v2, 2 runs (28 atoms): 1,237 to 1,727 s each on 16 vCPUs (Intel Xeon).", "ωB97X-D3(BJ) saddle search and vibrations, and single points in four functionals, in PySCF, 2 runs (28 atoms): 14,480 to 14,902 s each on 8 vCPUs (AMD EPYC).", "ωB97X-D3(BJ) relaxation of a complex, in PySCF (28 atoms): 5,567 s on 8 vCPUs (AMD EPYC)."]}